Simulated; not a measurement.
{"series": "On Rh(111) with an adatom, one Rh atom takes one acac after another", "what_changes": "their number", "about": "These values are gathered from the members' own records, and the series may have further members that aren't given here. A pair of members is compared in the methods that have both. The methods disagree on it if two put it in opposite orders, each by more than any stated margin, and it's otherwise too close to tell if one is within that margin. Signs are counted likewise. A percentage is null where the mean size is within the margin. Agreement between methods doesn't show that they're right.", "quantities": [{"quantity": "the energy to take up the last ligand from its acid, in eV", "methods_and_checks": ["A model of a step in thermal atomic layer etching. Materials and reagents are varied systematically, so this pair needn't be a known or workable etch. Each value is the energy of its equation's right side less the left, so a large positive one is a very unfavourable step. What isn't in square brackets is a gas. Each gas is the one written molecule, though some would condense or form dimers, as those of Al and Ga do strongly. Plane-wave PAW DFT, with no zero-point terms. Learned potentials proposed the structures, r²SCAN+rVV10 converged them, and any other method is a single point on those. RPBE has no dispersion term, so can put a state that dispersion binds, as it does a large adsorbed molecule, far too high. This sort of step hasn't been checked against measurements on surfaces."], "members": [{"member": "1", "note": "[surface] + Hacac → [Rh with 1 acac] + 0.5 H₂. A ligand's carbon atoms bond to the terrace. acac is acetylacetonate. Its own record lists a doubt.", "r²SCAN+rVV10": -1.72, "rev-vdW-DF2": -1.4, "RPBE": 0.12}, {"member": "2", "note": "[Rh with 1 acac] + Hacac → [Rh with 2 acac] + 0.5 H₂. A ligand's carbon atoms bond to the terrace. acac is acetylacetonate. Its own record lists a doubt.", "r²SCAN+rVV10": -2.38, "rev-vdW-DF2": -1.85, "RPBE": 0.53}, {"member": "3", "note": "[Rh with 2 acac] + Hacac → [Rh with 3 acac] + 0.5 H₂. A ligand's carbon atoms bond to the terrace. acac is acetylacetonate. By a learned potential, the surface with 3 acac on its Rh atom is metastable by about 0.3 eV. Its own record lists a doubt.", "r²SCAN+rVV10": -0.97, "rev-vdW-DF2": -0.57, "RPBE": 1.3}], "agreement": {"margin": 0.03, "all methods but RPBE": {"on_each_member's_sign": {"agree": 3, "disagree": 0}, "on_each_pair's_order": {"agree": 3, "disagree": 0}}, "all methods": {"on_each_member's_sign": {"agree": 0, "disagree": 3}, "on_each_pair's_order": {"agree": 2, "disagree": 1}}, "rev-vdW-DF2 against r²SCAN+rVV10": {"on_each_member's_sign": {"agree": 3, "disagree": 0}, "on_each_pair's_order": {"agree": 3, "disagree": 0}, "mean_difference": 0.417, "mean_absolute_difference_as_percent_of_the_mean_size": 24.7, "mean_absolute_difference_in_changes_between_members_as_percent_of_their_mean_size": 14.9}, "RPBE against r²SCAN+rVV10": {"on_each_member's_sign": {"agree": 0, "disagree": 3}, "on_each_pair's_order": {"agree": 2, "disagree": 1}, "mean_difference": 2.34, "mean_absolute_difference_as_percent_of_the_mean_size": 138.5, "mean_absolute_difference_in_changes_between_members_as_percent_of_their_mean_size": 75.9}}}, {"quantity": "the energy for the atom to leave with its ligands, in eV", "methods_and_checks": ["A model of a step in thermal atomic layer etching. Materials and reagents are varied systematically, so this pair needn't be a known or workable etch. Each value is the energy of its equation's right side less the left, so a large positive one is a very unfavourable step. What isn't in square brackets is a gas. Each gas is the one written molecule, though some would condense or form dimers, as those of Al and Ga do strongly. Plane-wave PAW DFT, with no zero-point terms. Learned potentials proposed the structures, r²SCAN+rVV10 converged them, and any other method is a single point on those. RPBE has no dispersion term, so can put a state that dispersion binds, as it does a large adsorbed molecule, far too high. This sort of step hasn't been checked against measurements on surfaces."], "members": [{"member": "1", "note": "[Rh with 1 acac] → [flat surface] + Rh(acac). A ligand's carbon atoms bond to the terrace. In r²SCAN+rVV10 another spin of Rh(acac) lies within 0.3 eV, which the other methods didn't calculate and may prefer. Its own record lists a doubt.", "r²SCAN+rVV10": 4.37, "rev-vdW-DF2": 3.85, "RPBE": 2.05}, {"member": "2", "note": "[Rh with 2 acac] → [flat surface] + Rh(acac)₂. A ligand's carbon atoms bond to the terrace. Its own record lists a doubt.", "r²SCAN+rVV10": 4.43, "rev-vdW-DF2": 3.67, "RPBE": -0.08}, {"member": "3", "note": "[Rh with 3 acac] → [flat surface] + Rh(acac)₃. A ligand's carbon atoms bond to the terrace. By a learned potential, the surface with 3 acac on its Rh atom is metastable by about 0.3 eV. Its own record lists a doubt.", "r²SCAN+rVV10": 4.07, "rev-vdW-DF2": 3.03, "RPBE": -1.93}], "agreement": {"margin": 0.03, "all methods but RPBE": {"on_each_member's_sign": {"agree": 3, "disagree": 0}, "on_each_pair's_order": {"agree": 2, "disagree": 1}}, "all methods": {"on_each_member's_sign": {"agree": 1, "disagree": 2}, "on_each_pair's_order": {"agree": 2, "disagree": 1}}, "rev-vdW-DF2 against r²SCAN+rVV10": {"on_each_member's_sign": {"agree": 3, "disagree": 0}, "on_each_pair's_order": {"agree": 2, "disagree": 1}, "mean_difference": -0.773, "mean_absolute_difference_as_percent_of_the_mean_size": 18.0, "mean_absolute_difference_in_changes_between_members_as_percent_of_their_mean_size": 144.4}, "RPBE against r²SCAN+rVV10": {"on_each_member's_sign": {"agree": 1, "disagree": 2}, "on_each_pair's_order": {"agree": 2, "disagree": 1}, "mean_difference": -4.28, "mean_absolute_difference_as_percent_of_the_mean_size": 99.7, "mean_absolute_difference_in_changes_between_members_as_percent_of_their_mean_size": 1022.2}}}, {"quantity": "the energy of the whole removal from this site, in eV", "methods_and_checks": ["A model of a step in thermal atomic layer etching. Materials and reagents are varied systematically, so this pair needn't be a known or workable etch. Each value is the energy of its equation's right side less the left, so a large positive one is a very unfavourable step. What isn't in square brackets is a gas. Each gas is the one written molecule, though some would condense or form dimers, as those of Al and Ga do strongly. Plane-wave PAW DFT, with no zero-point terms. Learned potentials proposed the structures, r²SCAN+rVV10 converged them, and any other method is a single point on those. RPBE has no dispersion term, so can put a state that dispersion binds, as it does a large adsorbed molecule, far too high. This sort of step hasn't been checked against measurements on surfaces."], "members": [{"member": "1", "note": "[surface] + Hacac → [flat surface] + Rh(acac) + 0.5 H₂. In r²SCAN+rVV10 another spin of Rh(acac) lies within 0.3 eV, which the other methods didn't calculate and may prefer. Its own record lists a doubt.", "r²SCAN+rVV10": 2.65, "rev-vdW-DF2": 2.45, "RPBE": 2.17}, {"member": "2", "note": "[surface] + 2 Hacac → [flat surface] + Rh(acac)₂ + H₂. Its own record lists a doubt.", "r²SCAN+rVV10": 0.33, "rev-vdW-DF2": 0.42, "RPBE": 0.57}, {"member": "3", "note": "[surface] + 3 Hacac → [flat surface] + Rh(acac)₃ + 1.5 H₂. Its own record lists a doubt.", "r²SCAN+rVV10": -1.01, "rev-vdW-DF2": -0.8, "RPBE": 0.01}], "agreement": {"margin": 0.03, "all methods but RPBE": {"on_each_member's_sign": {"agree": 3, "disagree": 0}, "on_each_pair's_order": {"agree": 3, "disagree": 0}}, "all methods": {"on_each_member's_sign": {"agree": 2, "disagree": 0, "too_close_to_tell": 1}, "on_each_pair's_order": {"agree": 3, "disagree": 0}}, "rev-vdW-DF2 against r²SCAN+rVV10": {"on_each_member's_sign": {"agree": 3, "disagree": 0}, "on_each_pair's_order": {"agree": 3, "disagree": 0}, "mean_difference": 0.0333, "mean_absolute_difference_as_percent_of_the_mean_size": 12.5, "mean_absolute_difference_in_changes_between_members_as_percent_of_their_mean_size": 11.2}, "RPBE against r²SCAN+rVV10": {"on_each_member's_sign": {"agree": 2, "disagree": 0, "too_close_to_tell": 1}, "on_each_pair's_order": {"agree": 3, "disagree": 0}, "mean_difference": 0.26, "mean_absolute_difference_as_percent_of_the_mean_size": 43.6, "mean_absolute_difference_in_changes_between_members_as_percent_of_their_mean_size": 41.0}}}, {"quantity": "the energy of the whole removal from the bulk crystal, in eV", "methods_and_checks": ["A model of a step in thermal atomic layer etching. Materials and reagents are varied systematically, so this pair needn't be a known or workable etch. Each value is the energy of its equation's right side less the left, so a large positive one is a very unfavourable step. What isn't in square brackets is a gas. Each gas is the one written molecule, though some would condense or form dimers, as those of Al and Ga do strongly. Plane-wave PAW DFT, with no zero-point terms. Learned potentials proposed the structures, r²SCAN+rVV10 converged them, and any other method is a single point on those. RPBE has no dispersion term, so can put a state that dispersion binds, as it does a large adsorbed molecule, far too high. This sort of step hasn't been checked against measurements on surfaces."], "members": [{"member": "1", "note": "[Rh's share of the crystal] + Hacac → Rh(acac) + 0.5 H₂. In r²SCAN+rVV10 another spin of Rh(acac) lies within 0.3 eV, which the other methods didn't calculate and may prefer. Its own record lists a doubt.", "r²SCAN+rVV10": 4.23, "rev-vdW-DF2": 4.06, "RPBE": 3.47}, {"member": "2", "note": "[Rh's share of the crystal] + 2 Hacac → Rh(acac)₂ + H₂. Its own record lists a doubt.", "r²SCAN+rVV10": 1.92, "rev-vdW-DF2": 2.04, "RPBE": 1.87}, {"member": "3", "note": "[Rh's share of the crystal] + 3 Hacac → Rh(acac)₃ + 1.5 H₂. Its own record lists a doubt.", "r²SCAN+rVV10": 0.58, "rev-vdW-DF2": 0.82, "RPBE": 1.31}], "agreement": {"margin": 0.03, "all methods but RPBE": {"on_each_member's_sign": {"agree": 3, "disagree": 0}, "on_each_pair's_order": {"agree": 3, "disagree": 0}}, "all methods": {"on_each_member's_sign": {"agree": 3, "disagree": 0}, "on_each_pair's_order": {"agree": 3, "disagree": 0}}, "rev-vdW-DF2 against r²SCAN+rVV10": {"on_each_member's_sign": {"agree": 3, "disagree": 0}, "on_each_pair's_order": {"agree": 3, "disagree": 0}, "mean_difference": 0.0633, "mean_absolute_difference_as_percent_of_the_mean_size": 7.9, "mean_absolute_difference_in_changes_between_members_as_percent_of_their_mean_size": 11.2}, "RPBE against r²SCAN+rVV10": {"on_each_member's_sign": {"agree": 3, "disagree": 0}, "on_each_pair's_order": {"agree": 3, "disagree": 0}, "mean_difference": -0.0267, "mean_absolute_difference_as_percent_of_the_mean_size": 22.9, "mean_absolute_difference_in_changes_between_members_as_percent_of_their_mean_size": 40.8}}}]}